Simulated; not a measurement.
{"material": "R-3 MnTiO₃(10-14) on R-3m BaTiF₆(01-12)", "family": "junctions of semiconductors and insulators", "design": {"substrate": "BaTiF6", "film": "MnTiO3", "fit": 1}, "method": "One abrupt interface between two stoichiometric slabs in vacuum, at 0 K, with the film strained to the substrate. Indices are on the axes of each space group's standard setting. Each crystal was relaxed beforehand in r²SCAN+rVV10 in VASP. The learned potential PET-MAD ranked its faces and endings, and with D3 chose the arrangement, and but for magnetic metals and some other magnets set the film's thinning and inner displacements and each slab's far face, which DFT holds as they are. r²SCAN+rVV10 in our DFT code (PAW, 480 eV, dipole correction) relaxed up to 6 Å on each side of the interface, and the same atoms of each slab alone, for up to three pairs of endings. The values are those of the pair with the highest work of separation less the cost of its two cuts, which is the potential's less what the bare slabs gain in DFT. Band edges are those of the unstrained bulk crystals in HSE06, plus any spin–orbit shift from r²SCAN in VASP, lined up by the atoms' potentials in each slab's middle, and followed to the interface along any field there.", "check_against_measurements": {"summary": "The valence offsets were compared with published measurements on 103 pairs, whatever face was measured, and the conduction offsets on 40, many of them derived from measured gaps. They were 0.91 and 0.93 eV off (root mean square). Half of the valence offsets were within 0.38 eV, but 19 missed by over 1 eV, and the worst by 3.9 eV. Sorted afterwards, those with a face that is said to be made neutral by a partly filled plane, or with a warning of a field, did no better than predicting no change, and those with a gap of over 6 eV were about 1.2 eV off. The work and the dipole are unchecked. About a fifth of the library was added after this comparison: most of its magnets, ordered alloys and semimetals, every crystal of over 24 atoms, and those with Pr, Nd or a noble gas.", "properties": {"valence offset": {"bar": "missed, with a mean error in a change of 0.92 eV, against a bar of 0.35 and 1.76 for predicting no change", "least_change_taken_as_resolved": "0.95 eV"}, "conduction offset": {"bar": "missed, with a mean error in a change of 0.70 eV, against a bar of 0.35 and 1.42 for predicting no change", "least_change_taken_as_resolved": "0.95 eV"}}}, "known_limit": "Our DFT code often warns that a k-mesh, which is shifted off Γ, lacks the crystal's symmetry. For 107 bulk crystals with that warning, the HSE06 gaps were within 0.1 eV of VASP's. Its effect on the slabs is untested.", "warnings": ["HSE06 can miss a magnet's gap by over 1 eV. It makes those of iron(III)'s and chromium(III)'s oxides too wide, and those of manganese(II)'s compounds too narrow.", "Nothing tests how far the two crystals would react in time, or whether this interface could be grown. Other faces, endings or oxygen contents can give very different values."], "caution": "Some of these results are doubtful; see the notes after them.", "substrate": {"formula": "BaTiF6", "space_group": "R-3m", "lattice_lengths_A": [7.346, 7.346, 7.177], "face": "(01-12)", "cells_in_the_ending": 1, "outer_planes_before_relaxing": "F, F₂ at 1.1 Å, BaTi at 1.7 Å, F₂ at 2.3 Å", "on_the_relaxed_bare_face": "each element's outermost atom lies at a depth of 0.0 Å for F, 1.6 Å for Ti and 1.9 Å for Ba", "hse06_gap_eV": 6.64, "r2scan_rvv10_gap_without_spin_orbit_coupling_eV": 4.98, "spin_orbit_coupling_included": true, "bare_ionisation_energy_eV": 10.26, "bare_electron_affinity_eV": 3.62}, "film": {"formula": "MnTiO3", "space_group": "R-3", "lattice_lengths_A": [5.113, 5.113, 14.144], "face": "(10-14)", "cells_in_the_ending": 1, "outer_planes_before_relaxing": "O, O₂ at 0.7 Å, MnTi at 1.0 Å, MnTi at 1.5 Å (the cut goes through a plane of O₂, and leaves it partly filled, with O)", "on_the_relaxed_bare_face": "each element's outermost atom lies at a depth of 0.0 Å for O, 0.9 Å for Ti and 1.0 Å for Mn", "space_group_note": "The group is that without the spins. The cell was relaxed in a magnetic order of lower symmetry.", "note": "The lattice lengths are the unstrained crystal's, and the bare levels the strained film's.", "hse06_gap_eV": 3.36, "r2scan_rvv10_gap_without_spin_orbit_coupling_eV": 1.86, "spin_orbit_coupling_included": false, "bare_ionisation_energy_eV": 6.66, "bare_electron_affinity_eV": 3.3}, "fit": "1 cell of MnTiO₃(10-14) on 1 of BaTiF₆(01-12), with [1-210] along [01-1-1], in 35.8 Å² and 118 atoms; the film is strained by −2.8% and −4.8% in the plane and +2.8% along its normal", "values": {"valence_offset_eV": 4.0, "conduction_offset_eV": 0.72, "work_of_separation_J_per_m2": 1.06, "shortest_distance_across_A": 1.92, "interface_dipole_eV": 0.39, "alignment": "staggered (type II), with the lower conduction edge in BaTiF₆ and the higher valence edge in MnTiO₃"}, "standard_errors": {}, "definitions": {"valence_offset_eV": "The film's valence edge less the substrate's.", "conduction_offset_eV": "The film's conduction edge less the substrate's.", "work_of_separation_J_per_m2": "The energy to part the interface into two relaxed slabs, with the film still strained.", "shortest_distance_across_A": "The shortest distance between an atom of the substrate and one of the film.", "interface_dipole_eV": "How far joining raises the film's levels against the substrate's, from where a common vacuum level puts them."}, "search": ["the learned potential PET-MAD, with D3's dispersion, relaxed 32 placings, and has a work of separation of 1.60 J/m² for this one", "BaTiF₆ ends, before relaxing and in one cell of its face, in F, F₂ at 1.1 Å, BaTi at 1.7 Å, F₂ at 2.3 Å", "MnTiO₃ ends, before relaxing and in one cell of its face, in O, O₂ at 0.7 Å, MnTi at 1.0 Å, MnTi at 1.5 Å (the cut goes through a plane of O₂, and leaves it partly filled, with O)", "the potential has no spin, and was given Mg in place of Mn"], "other_endings": [], "bonding": "shortest distance across 1.92 Å (O–Ti, the film's atom first); contacts within 1.17 times their covalent radii and 0.7 Å of both atoms' shortest: O–Ti 2.8 per nm² at 1.92 Å, Mn–F 8.4 per nm² at 2.05–2.17 Å, Ti–F 2.8 per nm² at 2.08 Å, O–Ba 5.6 per nm² at 2.66–2.76 Å", "magnetism": ["bulk MnTiO₃ is antiferromagnetic, with 4.4 µB on Mn, which came lowest from 8 collinear starts in VASP's r²SCAN before it was relaxed, though another nearly ties with it; longer and non-collinear orders weren't tried, and the real crystal's may differ", "in our DFT code's spheres, which differ from VASP's, its magnetic atoms nearest the interface have 3.9 to 4.0 µB on Mn, against 3.8 to 3.9 µB on Mn at the bare face; inside the slab they have 3.9 µB on Mn", "MnTiO₃'s cells are counted as magnetic ones, and its slab's moments needn't cancel", "with spins started as in the bulk, the joined cell has 0.0 µB, and its parts 0.0"], "moments_of_the_structures_atoms_bohr_magnetons": [-0.0, -0.0, -0.0, -0.0, 0.0, -0.0, -0.0, 0.0, -0.0, -0.0, 0.0, -0.0, -0.0, -0.0, 0.0, -0.0, 0.0, -0.0, -0.0, -0.0, 0.0, -0.0, -0.0, -0.0, -0.0, -0.0, -0.0, -0.0, 0.0, 0.0, -0.0, -0.0, 0.0, 0.0, -0.0, -0.0, -0.0, 0.0, 0.0, 0.0, -0.0, -0.0, 0.0, 0.0, 0.02, -0.03, -0.0, 0.02, 0.01, -0.02, 0.02, -0.0, 3.79, -3.79, -0.0, -0.01, 0.03, -0.0, 0.02, -0.0, -0.02, 0.01, 3.86, -3.85, -0.02, -0.0, 0.0, -0.01, 0.01, -0.01, 0.0, 0.02, 3.87, -3.87, -0.02, -0.0, 0.0, -0.01, 0.01, -0.01, 0.0, 0.01, 3.88, -3.88, -0.01, -0.0, 0.01, -0.01, 0.01, -0.01, 0.0, 0.01, 3.88, -3.89, -0.01, -0.0, 0.01, -0.01, 0.01, -0.01, 0.0, 0.02, 3.94, -3.92, -0.02, -0.0, 0.01, -0.0, 0.01, -0.0, -0.0, 0.01, 3.92, -4.01, 0.01, -0.02, -0.0, -0.01], "structure": {"cell_A": [[4.869, 0.0, 0.0], [0.0, 7.346, 0.0], [0.0, 0.0, 51.84]], "symbols": "F F F Ba Ti F F F F F F Ba Ti F F F F F F Ba Ti F F F F F F Ba Ti F F F F F F Ba Ti F F F F F F Ba Ti F F F O O O Ti Mn Mn Ti O O O O O O Ti Mn Mn Ti O O O O O O Ti Mn Mn Ti O O O O O O Ti Mn Mn Ti O O O O O O Ti Mn Mn Ti O O O O O O Ti Mn Mn Ti O O O O O O Ti Mn Mn Ti O O O", "substrate_atoms": 48, "positions_from_the_learned_potential_A": [[3.1, 0.0, 6.75], [0.16, 1.45, 7.85], [0.16, 5.89, 7.85], [1.55, 3.67, 8.66], [3.95, 0.0, 8.31], [2.72, 6.06, 9.06], [2.72, 1.28, 9.06], [3.92, 3.67, 9.87], [4.71, 0.0, 10.09], [0.95, 4.95, 11.01], [0.95, 2.39, 11.01], [2.2, 0.0, 11.5], [4.61, 3.67, 11.64], [3.41, 2.39, 12.21], [3.4, 4.96, 12.21], [4.54, 0.0, 13.02], [0.49, 3.67, 13.34], [1.63, 1.29, 14.12], [1.63, 6.05, 14.12], [2.85, 3.67, 14.74], [0.42, 0.0, 14.74], [4.08, 6.05, 15.36], [4.08, 1.29, 15.36], [0.35, 3.67, 16.15], [1.16, 0.0, 16.46], [2.3, 4.97, 17.25], [2.3, 2.38, 17.25], [3.53, 0.0, 17.87], [1.09, 3.67, 17.87], [4.75, 2.38, 18.49], [4.75, 4.97, 18.49], [1.02, 0.0, 19.27], [1.84, 3.67, 19.59], [2.97, 1.29, 20.38], [2.95, 6.06, 20.41], [4.21, 3.72, 20.99], [1.75, 0.02, 20.98], [0.56, 6.07, 21.65], [0.55, 1.34, 21.53], [1.31, 3.52, 23.04], [2.47, 0.06, 22.71], [3.51, 5.02, 23.75], [3.71, 2.69, 23.33], [4.77, 0.28, 24.03], [2.47, 3.68, 24.43], [2.29, 1.77, 24.93], [1.19, 5.21, 24.87], [0.17, 2.64, 25.86], [2.76, 4.42, 45.09], [3.66, 7.07, 44.43], [0.14, 3.38, 44.44], [4.1, 5.3, 44.11], [4.19, 1.66, 43.97], [1.91, 0.03, 43.48], [1.75, 3.81, 43.74], [0.98, 5.65, 43.42], [2.38, 2.03, 43.37], [3.29, 4.76, 42.56], [0.29, 0.93, 42.39], [1.09, 3.59, 41.67], [2.59, 7.34, 41.59], [1.76, 1.93, 41.34], [1.78, 5.51, 41.34], [4.21, 4.08, 40.86], [4.23, 0.38, 40.87], [3.42, 2.27, 40.6], [0.03, 6.02, 40.53], [0.85, 1.34, 39.82], [2.7, 4.88, 39.62], [3.55, 0.23, 38.95], [0.16, 3.94, 38.85], [4.2, 5.85, 38.59], [4.21, 2.14, 38.56], [1.77, 0.7, 38.12], [1.78, 4.33, 38.08], [0.95, 6.25, 37.83], [2.43, 2.62, 37.73], [3.28, 5.31, 37.06], [0.26, 1.52, 36.78], [1.11, 4.21, 36.11], [2.59, 0.58, 36.01], [1.76, 2.49, 35.75], [1.78, 6.12, 35.72], [4.2, 4.68, 35.28], [4.22, 0.97, 35.24], [3.38, 2.89, 34.99], [4.87, 6.6, 34.89], [0.85, 1.95, 34.22], [2.7, 5.5, 33.93], [3.55, 0.85, 33.27], [0.16, 4.56, 33.17], [4.2, 6.47, 32.91], [4.21, 2.76, 32.87], [1.77, 1.32, 32.44], [1.78, 4.95, 32.4], [0.95, 6.87, 32.15], [2.43, 3.23, 32.05], [3.28, 5.91, 31.39], [0.25, 2.14, 31.19], [1.08, 4.78, 30.47], [2.56, 1.19, 30.45], [1.74, 3.07, 30.1], [1.77, 6.73, 30.14], [4.19, 5.25, 29.67], [4.19, 1.55, 29.68], [3.39, 3.45, 29.37], [4.85, 7.21, 29.39], [0.84, 2.49, 28.6], [2.66, 6.02, 28.43], [3.46, 1.39, 27.76], [0.17, 5.14, 27.66], [4.15, 7.01, 27.43], [4.19, 3.35, 27.42], [1.72, 1.84, 26.83], [1.77, 5.62, 26.82], [0.9, 0.02, 26.62], [2.57, 3.85, 26.33], [3.23, 6.57, 25.97]], "relaxed_positions_A": [[3.1, 0.0, 6.75], [0.16, 1.45, 7.85], [0.16, 5.89, 7.85], [1.55, 3.67, 8.66], [3.95, 0.0, 8.31], [2.72, 6.06, 9.06], [2.72, 1.28, 9.06], [3.92, 3.67, 9.87], [4.71, 0.0, 10.09], [0.95, 4.95, 11.01], [0.95, 2.39, 11.01], [2.2, 0.0, 11.5], [4.61, 3.67, 11.64], [3.41, 2.39, 12.21], [3.4, 4.96, 12.21], [4.54, 0.0, 13.02], [0.49, 3.67, 13.34], [1.63, 1.29, 14.12], [1.63, 6.05, 14.12], [2.85, 3.67, 14.74], [0.42, 0.0, 14.74], [4.08, 6.05, 15.36], [4.08, 1.29, 15.36], [0.35, 3.67, 16.15], [1.16, 0.0, 16.46], [2.3, 4.97, 17.25], [2.3, 2.38, 17.25], [3.53, 0.0, 17.87], [1.09, 3.67, 17.87], [4.75, 2.38, 18.49], [4.75, 4.97, 18.49], [1.02, 0.0, 19.27], [1.84, 3.67, 19.59], [2.98, 1.3, 20.36], [2.96, 6.07, 20.37], [4.21, 3.74, 20.99], [1.76, 0.03, 20.98], [0.56, 6.08, 21.61], [0.57, 1.35, 21.51], [1.33, 3.56, 22.91], [2.47, 0.05, 22.69], [3.52, 5.02, 23.7], [3.71, 2.68, 23.26], [4.75, 0.3, 24.02], [2.46, 3.68, 24.34], [2.25, 1.77, 24.82], [1.18, 5.23, 24.8], [0.09, 2.62, 25.71], [2.78, 4.4, 45.3], [3.68, 7.04, 44.65], [0.16, 3.36, 44.66], [4.12, 5.28, 44.32], [4.21, 1.63, 44.19], [1.94, 0.01, 43.7], [1.77, 3.79, 43.96], [1.0, 5.63, 43.63], [2.4, 2.0, 43.59], [3.32, 4.73, 42.78], [0.32, 0.91, 42.6], [1.12, 3.57, 41.89], [2.61, 7.32, 41.8], [1.79, 1.91, 41.56], [1.8, 5.49, 41.56], [4.23, 4.05, 41.08], [4.26, 0.35, 41.08], [3.44, 2.24, 40.82], [0.05, 6.0, 40.75], [0.88, 1.32, 40.04], [2.72, 4.86, 39.83], [3.57, 0.2, 39.17], [0.18, 3.92, 39.06], [4.22, 5.83, 38.81], [4.24, 2.12, 38.77], [1.79, 0.68, 38.34], [1.81, 4.31, 38.3], [0.97, 6.23, 38.05], [2.46, 2.59, 37.95], [3.31, 5.29, 37.28], [0.29, 1.49, 36.99], [1.14, 4.19, 36.32], [2.62, 0.55, 36.22], [1.79, 2.47, 35.97], [1.8, 6.1, 35.93], [4.22, 4.66, 35.5], [4.24, 0.95, 35.46], [3.41, 2.86, 35.21], [4.89, 6.57, 35.11], [0.87, 1.92, 34.44], [2.72, 5.47, 34.15], [3.57, 0.82, 33.48], [0.18, 4.53, 33.38], [4.22, 6.45, 33.13], [4.24, 2.74, 33.09], [1.79, 1.3, 32.66], [1.81, 4.93, 32.62], [0.97, 6.84, 32.37], [2.46, 3.21, 32.27], [3.31, 5.89, 31.6], [0.24, 2.13, 31.27], [1.12, 4.75, 30.64], [2.58, 1.18, 30.55], [1.74, 3.03, 30.27], [1.81, 6.7, 30.19], [4.19, 5.23, 29.83], [4.2, 1.56, 29.73], [3.38, 3.42, 29.47], [4.86, 7.19, 29.43], [0.86, 2.5, 28.71], [2.65, 5.99, 28.38], [3.49, 1.36, 27.81], [0.2, 5.15, 27.63], [4.16, 6.97, 27.46], [4.16, 3.39, 27.43], [1.73, 1.84, 26.91], [1.78, 5.64, 26.74], [0.88, 0.02, 26.58], [2.54, 3.86, 26.25], [3.25, 6.59, 25.95]], "largest_force_eV_per_A": 0.048}, "notes_on_the_results": {"warnings": ["In the slab of MnTiO₃, the elements' potentials have shifted from the bulk's by amounts that differ by 0.48 eV, and their mean places its edges.", "MnTiO₃'s bare levels, and so the dipole, are those of its partly filled plane, and may be far from a real surface's. So may the line-up, where the crystals hardly bond.", "The joined cell has rearranged, moving an atom of F in BaTiF₆ by 2.1 Å, and another search could end elsewhere.", "The crystals have begun to react or mix, and the values include that. These atoms have lost at least half of their shortest bonds to their own crystal, and are bonded to the other: 1 F of BaTiF₆ (from Ti to Mn)."]}, "run_times": ["structure search with the learned potential PET-MAD and D3 (118 atoms): 337 s on 16 vCPUs (AMD EPYC).", "r²SCAN+rVV10 potentials and edges of a bulk crystal in our DFT code, 2 runs (8 to 10 atoms): 5 to 14 s each on 16 vCPUs (AMD EPYC).", "HSE06 band edges of a bulk crystal in our DFT code, 2 runs (8 to 10 atoms): 7 to 20 s each on 16 vCPUs (AMD EPYC).", "r²SCAN+rVV10 relaxation of a slab in our DFT code, 3 runs (48 to 118 atoms): 59 to 1,002 s each on 16 vCPUs (Intel Xeon).", "r²SCAN+rVV10 single point of a slab in our DFT code (118 atoms): 195 s on 60 vCPUs (Intel Xeon).", "r²SCAN+rVV10 single point of a slab in our DFT code, 2 runs (48 to 70 atoms): 41 to 120 s each on 16 vCPUs (Intel Xeon)."]}